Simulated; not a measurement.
{"formula": "SnP2", "space_group": "Pa-3", "property": "plasma frequency and Fermi velocity", "method": {"name": "r²SCAN", "program": "The DFT code and BoltzTraP2 26.3.1", "known_error": "In our tests on 28 metals, its plasma frequencies missed the measured ones by 13% in the median and were mostly too high, most of all in the magnets Fe and FeSn, at 1.7 and 2.6 times the measured."}, "notes": ["BoltzTraP2 interpolated the bands from 352 irreducible k-points. The sums over the Fermi surface are at 300 K, without spin–orbit coupling. The plasma frequency is Drude's, unscreened. All electrons are taken to have one mean free path λ, which isn't calculated. Correlations that make electrons heavier are left out."], "structure": {"cell": {"a": 6.322}, "sites": [["Sn", "4a", 0, 0, 0], ["P", "8c", 0.4023, 0.4023, 0.4023]], "relaxed_in": "r²SCAN", "starting_structure": "a guess, made by putting other elements into another crystal's structure, and relaxing or resizing it with learned potentials"}, "values": {"plasma_frequency_eV": 3.07, "rms_fermi_velocity_1e5_m_per_s": 6.3, "resistivity_times_mean_free_path_1e-16_ohm_m2": 34.8}, "ground_state": {"method": "r²SCAN", "program": "dft", "energy_above_hull_meV_per_atom": 4, "magnetic_order": "none"}, "notes_on_the_results": {"notes": ["On their own k-mesh, these sums have 0.19 states per eV and atom at the Fermi level."]}, "run_times": {"this_property": ["r²SCAN single point with band energies (12 atoms, 250 k-points, bands at 35 k-points): 13 s on 4 vCPUs (AMD EPYC).", "r²SCAN single point with band energies, 6 runs (12 atoms, 250 k-points): from 7 s (bands at 60 k-points) to 15 s (bands at 320 k-points) on 16 vCPUs (AMD EPYC), summing to 69 s.", "BoltzTraP2, band interpolation and Boltzmann transport, 4 runs (12 atoms): from 4 s (6 bands, 35 irreducible k-points) to 5 s (7 bands, 352 irreducible k-points) on 4 vCPUs (AMD EPYC), summing to 18 s.", "Together these used 20 vCPU-minutes."]}}